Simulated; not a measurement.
{"formula": "Cs2Au2ZrTe4", "space_group": "C222", "property": "Bader charges", "method": {"name": "r²SCAN+rVV10, with Bader's analysis of the density", "program": "our DFT code", "known_error": "In our tests on over 100 crystals, our DFT code's and VASP's mean charges of an element differed by 0.01 e in the median, and by about 0.3 e at most, in perchlorates, where our DFT code's match a calculation with all the electrons."}, "notes": ["A Bader charge is not an oxidation state: in a salt it's usually smaller, and in an alloy it also counts how the atoms share the space.", "Our own script averages the atoms' charges, and gives any maximum of the density on a bond between two like atoms of a non-metal or metalloid to those atoms.", "The values leave out spin–orbit coupling.", "The remaining notes are on the crystal's structure and ground state.", "The gap in r²SCAN+rVV10 is typically 20 to 30% too narrow, by our tests."], "structure": {"cell": {"a": 6.422, "b": 15.249, "c": 6.422}, "sites": [["Cs", "4k", 0.25, 0.25, 0.2559], ["Au", "2a", 0, 0, 0], ["Au", "2c", 0.5, 0, 0.5], ["Zr", "2b", 0, 0.5, 0], ["Te", "8l", 0.2488, 0.3949, 0.752]], "relaxed_in": "r²SCAN+rVV10", "starting_structure": "a guess, made by putting other elements into another crystal's structure, and relaxing or resizing it with learned potentials"}, "values": {"mean_charges_e": {"Cs": 0.77, "Au": -0.39, "Zr": 1.69, "Te": -0.61}, "mean_basin_volumes_Å3": {"Cs": 37.9, "Au": 28.3, "Zr": 16.3, "Te": 41.5}}, "ground_state": {"method": "r²SCAN+rVV10", "program": "our DFT code", "energy_above_hull_meV_per_atom": 0, "magnetic_order": "none"}, "run_times": {"this_property": ["Our DFT code, r²SCAN+rVV10 single point with Bader charges (9 atoms, 120 k-points): 63 s on 4 vCPUs (Intel Xeon)."]}}